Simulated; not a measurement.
{"formula": "Na6IrO6", "space_group": "R-3", "property": "Bader charges", "method": {"name": "r²SCAN, with Bader's analysis of the density", "program": "our DFT code", "known_error": "In our tests on over 100 crystals, our DFT code's and VASP's mean charges of an element differed by 0.01 e in the median, and by about 0.3 e at most, in perchlorates, where our DFT code's match a calculation with all the electrons."}, "notes": ["A Bader charge is not an oxidation state: in a salt it's usually smaller, and in an alloy it also counts how the atoms share the space.", "Our own script averages the atoms' charges, and gives any maximum of the density on a bond between two like atoms of a non-metal or metalloid to those atoms.", "The values leave out spin–orbit coupling.", "The remaining notes are on the crystal's structure and ground state.", "With spin–orbit coupling a gap in r²SCAN is usually too narrow, so it needn't be nearer the real one than the gap without.", "The magnetic orders were compared without spin–orbit coupling, which is strong on Ir, and can change which is lowest.", "r²SCAN can choose the wrong magnetic order, or give one to a crystal that really has none."], "caution": "The crystal's structure or ground state is in some doubt; see the notes after the results.", "values": {"mean_charges_e": {"Na": 0.86, "Ir": 2.21, "O": -1.23}, "mean_basin_volumes_Å3": {"Na": 8.8, "Ir": 11.0, "O": 16.7}}, "structure": {"cell": {"a": 8.842, "c": 7.336}, "sites": [["Na", "18f", 0.0483, 0.2617, 0.6696], ["Ir", "3a", 0, 0, 0], ["O", "18f", 0.0448, 0.1982, 0.1567]], "relaxed_in": "r²SCAN", "starting_structure": "a guess, made by putting other elements into another crystal's structure, and relaxing or resizing it with learned potentials"}, "ground_state": {"method": "r²SCAN", "program": "our DFT code", "energy_above_hull_meV_per_atom": 0, "magnetic_order": "antiferromagnetic"}, "notes_on_the_results": {"notes": ["The remaining notes are on the crystal's structure and ground state.", "Without a U, the gap in r²SCAN of a compound with moments on an open d shell can be several times too narrow."]}, "run_times": {"this_property": ["Our DFT code, r²SCAN single point with Bader charges (26 atoms, 162 k-points, spin-polarised): 27 s on 16 vCPUs (Intel Xeon)."]}}